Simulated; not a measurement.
{"formula": "Mg2ScO2(BO3)", "space_group": "Pbam", "property": "orbital make-up of the electronic states", "method": {"name": "r²SCAN, with Löwdin's projections of the states", "program": "our DFT code", "known_error": "In our tests on 61 crystals, our DFT code and VASP agreed within 0.05 eV on a centre and 1 point on a share nine times in ten, but another choice of orbitals often changes a share by 10 to 60% of itself, and typically moves a centre by 0.1 eV, or by 0.3 for an early metal's d and 0.7 for a metal's p."}, "notes": ["Our DFT code projects the states on free atoms' orbitals, made orthogonal by Löwdin's method, and our own script averages over energy, so counts and shares are approximate.", "A shell's centre is the mean energy of the middle 80% of its filled states, over all its element's atoms, and its marks are the means around their 10% and 90% points. Its count includes its share of the bonds, so a formally empty shell has one too.", "What a shell has below the lowest energy that is counted, as in the 2s bands of N, O and F, is left out, so its count can be short.", "Energies are from the valence-band top, and states are counted down to −12 eV. A shell may have gaps between its marks, so its centre is a mean and needn't be a level. Weight in a distant band can pull a mark far out, and the centre too.", "The shares of the highest filled and the lowest empty state are means over any states that are degenerate with them. Those within 0.3 eV can differ, since a flatter band nearby can outweigh that state.", "The rest of the states lies in shells that aren't named, such as most elements' outer s, or in no orbital, as between the atoms. Most metals' empty p shells aren't projected on, so their neighbours' counts and shares take in part of that weight.", "The d shell of Sc is wide enough to take in part of the neighbours' states, so its weight in the filled states can be too high.", "The remaining notes are on the crystal's structure and ground state.", "The gap in r²SCAN is typically 20 to 30% too narrow, by our tests."], "structure": {"cell": {"a": 9.385, "b": 12.423, "c": 3.089}, "sites": [["Mg", "2a", 0, 0, 0], ["Mg", "2d", 0, 0.5, 0.5], ["Mg", "4g", 0.0048, 0.283, 0], ["Sc", "4h", 0.2379, 0.1184, 0.5], ["B", "4h", 0.2215, 0.8603, 0.5], ["O", "4g", 0.1026, 0.1431, 0], ["O", "4g", 0.1125, 0.5772, 0], ["O", "4h", 0.1312, 0.356, 0.5], ["O", "4h", 0.1437, 0.7651, 0.5], ["O", "4h", 0.148, 0.957, 0.5]], "relaxed_in": "r²SCAN", "starting_structure": "a guess, made by putting other elements into another crystal's structure, and relaxing or resizing it with learned potentials"}, "values": {"filled_shells": {"Sc 3d": {"electrons_per_atom": 1.2, "centre_eV": -2.24, "lower_mark_eV": -4.6, "upper_mark_eV": -0.9}, "B 2p": {"electrons_per_atom": 1.0, "centre_eV": -4.3, "lower_mark_eV": -5.2, "upper_mark_eV": -2.5}, "O 2p": {"electrons_per_atom": 5.2, "centre_eV": -2.11, "lower_mark_eV": -5.1, "upper_mark_eV": -0.5}}, "shares_within_0.3_eV_of_the_valence_band_top_percent": {"O 2p": 97, "Sc 3d": 1, "the rest": 2}, "shares_within_0.3_eV_of_the_conduction_band_bottom_percent": {"Sc 3d": 87, "O 2p": 8, "the rest": 5}, "shares_of_the_highest_filled_state_percent": {"O 2p": 98, "the rest": 2}, "shares_of_the_lowest_empty_state_percent": {"Sc 3d": 85, "O 2p": 8, "the rest": 7}}, "ground_state": {"method": "r²SCAN", "program": "our DFT code", "energy_above_hull_meV_per_atom": 1, "magnetic_order": "none"}, "run_times": {"this_property": ["Our DFT code, r²SCAN single point with density of states (36 atoms, 72 k-points, 540-point k-mesh for the density of states): 61 s on 16 vCPUs (AMD EPYC)."]}}